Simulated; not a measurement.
{"formula": "GeSbSe", "space_group": "Pnna", "property": "phonon spectrum", "method": {"name": "harmonic phonons by finite displacements in r²SCAN+rVV10", "program": "The DFT code for the forces and phonopy 4.13 for the interpolation, with our own scripts for the force constants and sums", "known_error": "In our tests of r²SCAN on insulators without moments, the highest optical frequency at Γ, without any longitudinal shift, was typically 1.3% from the measured one (91 crystals) and the entropy at 298 K 1.2% (62), with nine in ten within about 6 and 4%, but one soft polar mode was 30% too low."}, "notes": ["The force constants are from frozen waves at 8 distinct wavevectors, on a superlattice that is at least 10 Å across.", "The LO–TO splitting is from Born charges and ε∞ found by perturbation theory with r²SCAN.", "The sums over the modes are given whether or not the crystal survives to each temperature, and leave out anharmonicity and thermal expansion.", "An instability between the calculated wavevectors could be missed, as could a weak one to a uniform strain.", "The Debye temperature is that of a Debye spectrum with the same mean frequency, and can lie far from the usual one, which rests on the sound waves.", "A negative frequency is an imaginary one.", "Wavevectors q are in the reciprocal axes of the conventional cell.", "The values leave out spin–orbit coupling.", "The remaining notes are on the crystal's structure and ground state.", "The gap in r²SCAN+rVV10 is typically 20 to 30% too narrow, by our tests."], "caution": "Some of these results are doubtful; see the notes after them.", "values": {"has_imaginary_modes": null, "highest_frequency_cm-1": 304, "optical_frequencies_at_gamma_cm-1": [23, 28, 29, 31, 38, 46, 48, 50, 56, 58, 61, 67, 70, 70, 71, 71, 74, 74, 75, 75, 78, 89, 91, 99, 101, 104, 105, 105, 113, 114, 116, 116, 120, 150, 150, 154, 155, 157, 157, 161, 161, 164, 164, 172, 173, 201, 201, 202, 205, 228, 228, 232, 232, 241, 244, 248, 250, 250, 250, 257, 259, 269, 269, 271, 271, 276, 278, 301, 304], "frequencies_at_zone_boundary_cm-1": {"q = (0, 0, 1/2)": [11, 11, 23, 23, 26, 26, 30, 30, 48, 48, 56, 56, 56, 56, 68, 68, 71, 71, 72, 72, 75, 75, 77, 77, 90, 90, 99, 99, 106, 106, 111, 111, 114, 114, 118, 118, 151, 151, 155, 155, 157, 157, 161, 161, 164, 164, 172, 172, 201, 201, 204, 204, 228, 228, 232, 232, 242, 242, 249, 249, 250, 250, 258, 258, 269, 269, 271, 271, 277, 277, 304, 304], "q = (0, 1/2, 1/2)": [18, 18, 31, 31, 39, 39, 39, 39, 46, 46, 49, 49, 63, 63, 64, 64, 66, 66, 68, 68, 80, 80, 80, 80, 89, 89, 89, 89, 105, 105, 107, 107, 117, 117, 120, 120, 152, 152, 154, 154, 161, 161, 162, 162, 165, 165, 165, 165, 202, 202, 203, 203, 231, 231, 232, 232, 244, 244, 245, 245, 256, 256, 256, 256, 269, 269, 269, 269, 290, 290, 291, 291], "q = (0, 1/2, 0)": [19, 19, 31, 31, 35, 35, 44, 44, 46, 46, 48, 48, 63, 63, 64, 64, 67, 67, 68, 68, 79, 79, 80, 80, 88, 88, 89, 89, 105, 105, 108, 108, 117, 117, 120, 120, 152, 152, 154, 154, 161, 161, 162, 162, 165, 165, 166, 166, 202, 202, 203, 203, 231, 231, 232, 232, 244, 244, 245, 245, 255, 255, 258, 258, 269, 269, 270, 270, 289, 289, 292, 292], "q = (1/2, 0, 0)": [27, 27, 35, 35, 40, 40, 43, 43, 50, 50, 52, 52, 56, 56, 57, 57, 66, 66, 71, 71, 74, 74, 75, 75, 90, 90, 102, 102, 106, 106, 108, 108, 116, 116, 117, 117, 149, 149, 155, 155, 160, 160, 162, 162, 164, 164, 166, 166, 209, 209, 210, 210, 230, 230, 231, 231, 246, 246, 249, 249, 253, 253, 258, 258, 272, 272, 274, 274, 281, 281, 285, 285], "q = (1/2, 0, 1/2)": [28, 28, 37, 37, 40, 40, 43, 43, 50, 50, 50, 50, 56, 56, 58, 58, 66, 66, 71, 71, 74, 74, 75, 75, 90, 90, 101, 101, 103, 103, 112, 112, 116, 116, 116, 116, 149, 149, 155, 155, 161, 161, 161, 161, 165, 165, 165, 165, 209, 209, 210, 210, 230, 230, 230, 230, 246, 246, 249, 249, 253, 253, 257, 257, 272, 272, 274, 274, 281, 281, 285, 285], "q = (1/2, 1/2, 0)": [34, 34, 34, 34, 44, 44, 44, 44, 51, 51, 51, 51, 59, 59, 59, 59, 69, 69, 69, 69, 73, 73, 73, 73, 89, 89, 89, 89, 108, 108, 108, 108, 119, 119, 119, 119, 155, 155, 155, 155, 160, 160, 160, 160, 163, 163, 163, 163, 209, 209, 209, 209, 230, 230, 230, 230, 246, 246, 246, 246, 256, 256, 256, 256, 274, 274, 274, 274, 281, 281, 281, 281], "q = (1/2, 1/2, 1/2)": [34, 34, 36, 36, 41, 41, 46, 46, 50, 50, 52, 52, 57, 57, 60, 60, 68, 68, 68, 68, 73, 73, 73, 73, 89, 89, 90, 90, 107, 107, 109, 109, 115, 115, 123, 123, 154, 154, 156, 156, 160, 160, 160, 160, 163, 163, 163, 163, 209, 209, 210, 210, 230, 230, 231, 231, 246, 246, 248, 248, 256, 256, 257, 257, 274, 274, 274, 274, 280, 280, 281, 281]}, "dispersion_cm-1": {"(ζ, 0, 0)": {"ζ = 0": [0, 0, 0, 23, 28, 29, 31, 38, 46, 48, 50, 55, 58, 61, 67, 70, 70, 71, 72, 74, 74, 75, 78, 78, 89, 94, 99, 101, 104, 105, 105, 113, 114, 116, 116, 120, 150, 150, 154, 155, 157, 157, 161, 161, 164, 164, 172, 173, 201, 201, 205, 206, 228, 228, 232, 232, 244, 248, 249, 250, 250, 250, 257, 259, 269, 270, 271, 271, 276, 278, 301, 304], "ζ = 1/4*": [-9, 19, 33, 36, 37, 39, 41, 42, 50, 51, 53, 53, 56, 60, 60, 62, 66, 67, 70, 73, 73, 77, 77, 80, 89, 90, 90, 94, 103, 104, 105, 108, 114, 120, 121, 122, 153, 155, 155, 156, 159, 160, 162, 162, 164, 164, 164, 165, 205, 206, 208, 208, 228, 229, 231, 231, 245, 247, 249, 249, 252, 252, 257, 258, 270, 271, 276, 276, 276, 277, 292, 294], "ζ = 1/2": [27, 27, 35, 35, 40, 40, 43, 43, 50, 50, 52, 52, 56, 56, 57, 57, 66, 66, 71, 71, 74, 74, 75, 75, 90, 90, 102, 102, 106, 106, 108, 108, 116, 116, 117, 117, 149, 149, 155, 155, 160, 160, 162, 162, 164, 164, 166, 166, 209, 209, 210, 210, 230, 230, 231, 231, 246, 246, 249, 249, 253, 253, 258, 258, 272, 272, 274, 274, 281, 281, 285, 285]}, "(0, ζ, 0)": {"ζ = 0": [0, 0, 0, 23, 28, 31, 31, 38, 46, 48, 52, 55, 58, 61, 68, 70, 70, 71, 71, 74, 74, 75, 75, 78, 89, 91, 99, 101, 104, 105, 106, 113, 114, 116, 117, 120, 150, 150, 154, 155, 157, 157, 161, 161, 164, 164, 172, 173, 201, 201, 202, 205, 228, 232, 232, 232, 241, 244, 249, 250, 250, 255, 257, 259, 269, 269, 271, 271, 276, 280, 301, 304], "ζ = 1/4*": [9, 19, 26, 28, 30, 32, 34, 35, 44, 49, 54, 55, 56, 62, 66, 67, 68, 69, 72, 72, 75, 77, 79, 80, 88, 88, 95, 97, 104, 105, 107, 110, 114, 118, 119, 120, 150, 151, 155, 157, 158, 158, 162, 162, 163, 163, 170, 171, 202, 202, 202, 205, 229, 232, 232, 232, 242, 244, 246, 247, 253, 256, 257, 258, 269, 269, 269, 270, 281, 283, 298, 300], "ζ = 1/2": [19, 19, 31, 31, 35, 35, 44, 44, 46, 46, 48, 48, 63, 63, 64, 64, 67, 67, 68, 68, 79, 79, 80, 80, 88, 88, 89, 89, 105, 105, 108, 108, 117, 117, 120, 120, 152, 152, 154, 154, 161, 161, 162, 162, 165, 165, 166, 166, 202, 202, 203, 203, 231, 231, 232, 232, 244, 244, 245, 245, 255, 255, 258, 258, 269, 269, 270, 270, 289, 289, 292, 292]}, "(0, 0, ζ)": {"ζ = 0": [0, 0, 0, 23, 28, 29, 31, 38, 46, 48, 50, 55, 58, 61, 67, 70, 70, 71, 71, 74, 74, 75, 75, 78, 89, 91, 99, 101, 105, 105, 106, 113, 114, 116, 116, 120, 150, 152, 154, 155, 157, 157, 161, 161, 164, 164, 172, 173, 201, 201, 202, 205, 228, 228, 232, 232, 241, 244, 249, 250, 250, 250, 257, 259, 269, 269, 271, 271, 276, 278, 304, 304], "ζ = 1/4*": [7, 7, 14, 23, 26, 29, 31, 34, 47, 48, 52, 56, 57, 60, 67, 70, 70, 71, 71, 73, 74, 75, 76, 77, 89, 91, 99, 100, 105, 106, 108, 113, 113, 116, 117, 119, 150, 151, 155, 155, 157, 157, 161, 161, 164, 164, 172, 173, 201, 201, 203, 205, 228, 228, 232, 232, 241, 243, 249, 249, 250, 250, 257, 258, 269, 269, 271, 271, 276, 278, 304, 304], "ζ = 1/2": [11, 11, 23, 23, 26, 26, 30, 30, 48, 48, 56, 56, 56, 56, 68, 68, 71, 71, 72, 72, 75, 75, 77, 77, 90, 90, 99, 99, 106, 106, 111, 111, 114, 114, 118, 118, 151, 151, 155, 155, 157, 157, 161, 161, 164, 164, 172, 172, 201, 201, 204, 204, 228, 228, 232, 232, 242, 242, 249, 249, 250, 250, 258, 258, 269, 269, 271, 271, 277, 277, 304, 304]}}, "density_of_states": {"bin_width_cm-1": 20, "percent_of_modes": [1, 7, 11, 14, 5, 11, 1, 7, 9, 0, 6, 6, 11, 7, 4, 0]}, "mean_frequency_cm-1": 145, "mean_frequency_by_element_cm-1": {"Ge": 187, "Sb": 115, "Se": 133}, "debye_temperature_of_the_mean_frequency_K": 278, "widest_gap_cm-1": 28, "branch_groups": [{"branches": 36, "range_cm-1": [0, 123], "kinetic_energy_percent": {"Se": 40, "Sb": 39, "Ge": 22}}, {"branches": 12, "range_cm-1": [149, 173], "kinetic_energy_percent": {"Sb": 64, "Se": 28}}, {"branches": 4, "range_cm-1": [201, 210], "kinetic_energy_percent": {"Ge": 70, "Sb": 29}}, {"branches": 4, "range_cm-1": [228, 232], "kinetic_energy_percent": {"Ge": 70, "Sb": 20, "Se": 11}}, {"branches": 8, "range_cm-1": [241, 259], "kinetic_energy_percent": {"Ge": 57, "Se": 38}}, {"branches": 8, "range_cm-1": [269, 304], "kinetic_energy_percent": {"Ge": 63, "Se": 35}}], "zero_point_energy_meV_per_atom": 27.0, "vibrational_free_energy_meV_per_atom": {"50 K": 26, "100 K": 19, "200 K": -6, "298 K": -42, "600 K": -197, "1000 K": -461}, "vibrational_entropy_J_per_K_mol_atoms": {"50 K": 7.4, "100 K": 16.8, "200 K": 30.7, "298 K": 39.9, "600 K": 56.9, "1000 K": 69.5}, "isochoric_heat_capacity_J_per_K_mol_atoms": {"50 K": 10.1, "100 K": 17.2, "200 K": 22.3, "298 K": 23.7, "600 K": 24.6, "1000 K": 24.8}, "isochoric_specific_heat_at_298_K_J_per_g_K": 0.26, "mean_on_site_force_constant_N_per_m": {"Ge": 182, "Sb": 121, "Se": 116}, "rms_displacement_along_one_axis_at_298_K_Å": null, "rms_displacement_along_one_axis_at_0_K_Å": null, "rms_displacement_by_axis_at_298_K_Å": null}, "structure": {"cell": {"a": 5.364, "b": 10.746, "c": 12.353}, "sites": [["Ge", "4c", 0.25, 0, 0.2419], ["Ge", "4d", 0.68, 0.25, 0.25], ["Sb", "8e", 0.0741, 0.5995, 0.8819], ["Se", "8e", 0.075, 0.6464, 0.3803]], "relaxed_in": "r²SCAN+rVV10", "starting_structure": "a guess, made by putting other elements into another crystal's structure, and relaxing or resizing it with learned potentials"}, "ground_state": {"method": "r²SCAN+rVV10", "program": "dft", "energy_above_hull_meV_per_atom": 14, "magnetic_order": "none"}, "notes_on_the_results": {"notes": ["No mode is imaginary at the wavevectors that were calculated. Between them the interpolation dips to 13i cm⁻¹ in a few modes, which is probably its own error. Calculated directly at q = (1/5, 0, 0), where it gave 13i, the lowest mode is 16 cm⁻¹.", "The optical frequencies at Γ are without the shift of the longitudinal modes, which takes none above the highest.", "The zone's boundary is listed only where a wave doubles the cell. The softest mode there has 44% of its kinetic energy on Sb, 29% on Se and 27% on Ge.", "The displacements are unsettled and may be far off, and the sums at 50 to 200 K are less sure than the rest, since they rest on the longest waves, which the interpolation makes too soft.", "A mode at Γ or on the zone's boundary is too soft, beside the calculation's noise, to be sure of its frequency or that it's real.", "The dispersion's lines are in the reciprocal axes of the conventional cell, and run from Γ up to the wave that doubles the primitive cell. A point with * is interpolated, which is least sure for the lowest branches, and can make a real mode imaginary. At ζ = 0 the longitudinal modes have their shift for that direction. Here the interpolation may well make the lowest modes too soft."]}, "run_times": {"this_property": ["r²SCAN+rVV10 single point, 97 runs: from 9 s (24 atoms, 32 k-points) to 4.9 min (120 atoms, 8 k-points) on 16 vCPUs, summing to 2.1 h.", "r²SCAN DFPT permittivity and Born charges with their ground state (24 atoms, 32 k-points, further k-points of its own for the field's response): 4.8 min on 16 vCPUs (Intel Xeon).", "phonopy, phonon spectrum and thermal properties from given force constants (24 atoms): 5 s on 4 vCPUs (AMD EPYC).", "phonopy, phonon density of states from given force constants (24 atoms): 2 s on 4 vCPUs (AMD EPYC).", "phonopy, phonon dispersion from given force constants (24 atoms): 2 s on 4 vCPUs (AMD EPYC).", "Together these used 36 vCPU-hours."]}}